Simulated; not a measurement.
{"series": "Adsorption of the compounds MF3 on bare CoSi₂(111), ending in a Si–Co–Si trilayer", "what_changes": "the central atom M", "about": "These values are gathered from the members' own records, and the series may have further members that aren't given here. A pair of members is compared in the methods that have both. The methods disagree on it if two put it in opposite orders, each by more than any stated margin, and it's otherwise too close to tell if one is within that margin. Signs are counted likewise. A percentage is null where the mean size is within the margin. Agreement between methods doesn't show that they're right.", "quantities": [{"quantity": "adsorption energy, in eV", "methods_and_checks": ["Plane-wave PAW DFT, with one adsorbate in a periodic slab's cell. A learned potential proposed the poses, r²SCAN+rVV10 relaxed the best, and the other functionals took its lowest structure, which they relaxed again on metals and left as it was elsewhere, so another form may be lower in them. Each value is for the lowest structure found in which the adsorbate stays whole, counted from the clean slab and the free adsorbate, and is negative for binding. A member that reacted in every start, or in effect in its lowest structure, is missing. Reactions weren't searched for and no barrier was calculated, so a member with no remark on a lower product may be only metastable too. Members can also differ in their cell, as each one's coverage shows, and unlike surfaces in their slab's thickness and in how fully they're ended."], "members": [{"member": "BF3", "note": "0.9 per nm²; no bond to the surface; the search also met a lower product of a reaction, at -0.50 eV in r²SCAN+rVV10; its class is unchecked against measurements", "r²SCAN+rVV10": -0.25, "rev-vdW-DF2": -0.2, "vdW-DF2": -0.21}, {"member": "NF3", "note": "0.9 per nm²; no bond to the surface; the search also met a lower product of a reaction, at -11.09 eV in r²SCAN+rVV10; its class is unchecked against measurements", "r²SCAN+rVV10": -0.17, "rev-vdW-DF2": -0.14, "vdW-DF2": -0.17}], "agreement": {"margin": 0.05, "all methods": {"on_each_member's_sign": {"agree": 2, "disagree": 0}, "on_each_pair's_order": {"agree": 0, "disagree": 0, "too_close_to_tell": 1}}, "rev-vdW-DF2 against r²SCAN+rVV10": {"on_each_member's_sign": {"agree": 2, "disagree": 0}, "on_each_pair's_order": {"agree": 1, "disagree": 0}, "mean_difference": 0.04, "mean_absolute_difference_as_percent_of_the_mean_size": 19.0, "mean_absolute_difference_in_changes_between_members_as_percent_of_their_mean_size": 25.0}, "vdW-DF2 against r²SCAN+rVV10": {"on_each_member's_sign": {"agree": 2, "disagree": 0}, "on_each_pair's_order": {"agree": 0, "disagree": 0, "too_close_to_tell": 1}, "mean_difference": 0.02, "mean_absolute_difference_as_percent_of_the_mean_size": 9.5, "mean_absolute_difference_in_changes_between_members_as_percent_of_their_mean_size": 50.0}}}]}